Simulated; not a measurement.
{"material": "P4/nmm ZrSiSe(001) on I23 Bi₁₂SiO₂₀(100)", "family": "metals on semiconductors and insulators", "design": {"substrate": "Bi12SiO20", "film": "ZrSiSe", "fit": 1}, "method": "One abrupt interface between two stoichiometric slabs in vacuum, at 0 K, with the film strained to the substrate. Indices are on the axes of each space group's standard setting. Each crystal was relaxed beforehand in r²SCAN+rVV10 in VASP. The learned potential PET-MAD ranked its faces and endings, and with D3 chose the arrangement, and but for magnetic metals and some other magnets set the film's thinning and inner displacements and each slab's far face, which DFT holds as they are. r²SCAN+rVV10 in our DFT code (PAW, 480 eV, dipole correction) relaxed up to 6 Å on each side of the interface, and the same atoms of each slab alone, for up to three pairs of endings. The values are those of the pair with the highest work of separation less the cost of its two cuts, which is the potential's less what the bare slabs gain in DFT. Band edges are those of the unstrained bulk crystals in HSE06, plus any spin–orbit shift, lined up by the atoms' potentials in each slab's middle, and followed to the interface along any field there. The spin–orbit shifts of Bi₁₂SiO₂₀ are HSE06's own, on that build. They're how far the whole zone's edges move, against the mean potential, when the coupling is turned on.", "check_against_measurements": {"summary": "The barriers were compared with published measurements on 249 pairs, whatever face was measured and with a pair's two barriers related by its measured gap, and were 0.45 eV off for electrons and 0.53 for holes (root mean square), with the largest misses on wide gaps. Their differences between two substrates under one metal beat predicting none, though for electrons only narrowly without the gaps of over 5 eV, but those between two metals on one substrate didn't: they were 0.44 eV off against 0.38, though 70% of those measured at 0.2 eV or more had the right sign. The works were compared with those of 62 pairs, mostly from liquid drops on ceramics or glass and then raised by 28% (the median by which the solid metals' calculated surface energies exceed their liquids' measured surface tensions), and were 0.76 J/m² too high on average, most of all on nitrides, SiC and diamond, and their differences were worse than predicting none (1.04 against 0.54 J/m²). The dipole is unchecked. Where two metals' barriers were calculated to differ by 0.65 eV or more, the measured difference was typically a third of that, so a ranking of metals is the calculation's, and may not hold in real contacts. The 25 electron barriers that were calculated at 0.6 eV or less, with 1.5 eV or more for holes, were 0.5 eV too low on average. About a fifth of the library was added after this comparison: most of its magnets, ordered alloys and semimetals, every crystal of over 24 atoms, and those with Pr, Nd or a noble gas. Eleven electron barriers with those metals, seven of them Cr's, were then 0.77 eV off, or 0.43 without Cr on BN, which was 2.2 eV too low. Three more were stopped unfinished.", "properties": {"electron barrier": {"bar": "missed, with an error in a change of substrate of 0.63 eV, against a bar of 0.40 and 1.31 for predicting no change", "least_change_taken_as_resolved": "0.65 eV"}, "hole barrier": {"bar": "missed, with an error in a change of substrate of 0.80 eV, against a bar of 0.40 and 1.71 for predicting no change", "least_change_taken_as_resolved": "0.8 eV"}}, "failed": {"a barrier's change between two metals on one substrate": "an error of 0.44 eV, against a bar of 0.40 and 0.38 for predicting no change", "work of separation": "an error in a change of 1.04 J/m², against a bar of 0.45 and 0.54 for predicting no change"}}, "known_limit": "Against measurements of liquid metals on crystals with a gap, this method's works of separation did worse than predicting no change. They are those of ideal, clean faces, and can be many times the measured ones, above all on diamond, SiC and nitrides.", "warnings": ["Only those faces of Bi₁₂SiO₂₀ that have small cells were tried, so it may have one of lower energy.", "Nothing tests how far the two crystals would react in time, or whether this interface could be grown. Other faces, endings or oxygen contents can give very different values."], "caution": "Some of these results are doubtful; see the notes after them.", "substrate": {"formula": "Bi12SiO20", "space_group": "I23", "lattice_lengths_A": [10.07, 10.07, 10.07], "face": "(100)", "cells_in_the_ending": 1, "outer_planes_before_relaxing": "O₂, Bi₄SiO₄ at 1.0 Å, O₂ at 1.9 Å, O₂ at 2.3 Å", "on_the_relaxed_bare_face": "each element's outermost atom lies at a depth of 0.0 Å for O, 0.7 Å for Bi and 0.8 Å for Si", "hse06_gap_eV": 3.2, "r2scan_rvv10_gap_without_spin_orbit_coupling_eV": 2.82, "spin_orbit_coupling_included": true, "bare_ionisation_energy_eV": 6.61, "bare_electron_affinity_eV": 3.41}, "film": {"formula": "ZrSiSe", "space_group": "P4/nmm", "lattice_lengths_A": [3.61, 3.61, 8.538], "face": "(001)", "cells_in_the_ending": 1, "outer_planes_before_relaxing": "Se, Zr at 1.0 Å", "on_the_relaxed_bare_face": "each element's outermost atom lies at a depth of 0.0 Å for Se, 1.2 Å for Zr and 3.3 Å for Si", "note": "The lattice lengths are the unstrained crystal's, and the bare levels the strained film's.", "bare_work_function_eV": 4.95}, "fit": "8 cells of ZrSiSe(001) on 1 of Bi₁₂SiO₂₀(100), with [1-10] along [001], in 101.4 Å² and 228 atoms; the film is strained by −1.4% and −1.4% in the plane and +2.0% along its normal", "values": {"electron_barrier_eV": 0.83, "hole_barrier_eV": 2.37, "work_of_separation_J_per_m2": 0.39, "shortest_distance_across_A": 2.23, "interface_dipole_eV": 0.7}, "standard_errors": {}, "definitions": {"electron_barrier_eV": "The substrate's conduction edge less the Fermi level.", "hole_barrier_eV": "The Fermi level less the substrate's valence edge.", "work_of_separation_J_per_m2": "The energy to part the interface into two relaxed slabs, with the film still strained.", "shortest_distance_across_A": "The shortest distance between an atom of the substrate and one of the film.", "interface_dipole_eV": "How far joining raises the film's levels against the substrate's, from where a common vacuum level puts them."}, "search": ["the learned potential PET-MAD, with D3's dispersion, relaxed 32 placings of 2 pairs of endings, and has a work of separation of 0.42 J/m² for this one", "Bi₁₂SiO₂₀ ends, before relaxing and in one cell of its face, in O₂, Bi₄SiO₄ at 1.0 Å, O₂ at 1.9 Å, O₂ at 2.3 Å", "ZrSiSe ends, before relaxing and in one cell of its face, in Se, Zr at 1.0 Å"], "other_endings": ["in the same DFT with Bi₁₂SiO₂₀ ending in O₂, Bi₄O₂ at 0.5 Å, O₄ at 1.2 Å, Bi₄O₂ at 1.8 Å, which ranks 0.02 J/m² behind: electron barrier 0.80 eV, hole barrier 2.40 eV, dipole +1.71 eV and work of separation 0.37 J/m², with a bare ionisation energy of 5.63 eV for Bi₁₂SiO₂₀ and Zr–O nearest across (its joined cell's furthest atom, of O, moved 1.20 Å; less sure, for a rearranged bare slab)"], "bonding": "shortest distance across 2.23 Å (Zr–O, the film's atom first); contacts within 1.17 times their covalent radii and 0.7 Å of both atoms' shortest: Zr–O 1.0 per nm² at 2.23 Å", "structure": {"cell_A": [[10.07, 0.0, 0.0], [0.0, 10.07, 0.0], [0.0, 0.0, 50.4]], "symbols": "O O Bi Bi Bi Bi O O O O O O O O Bi Bi Bi Bi O O O O Bi Bi O O Si O O Bi Bi O O O O Bi Bi Bi Bi O O O O O O O O Bi Bi Bi Bi O O O O Bi Bi O O Si O O Bi Bi O O O O Bi Bi Bi Bi O O O O O O O O Bi Bi Bi Bi O O O O Bi Bi O O Si O O Bi Bi O O O O Bi Bi Bi Bi O O O O O O O O Bi Bi Bi Bi O O O O Bi Bi O O Si O O Bi Bi O O Se Zr Si Si Zr Se Se Zr Si Si Zr Se Se Zr Si Si Zr Se Se Zr Si Si Zr Se Se Zr Si Si Zr Se Se Zr Si Si Zr Se Se Zr Si Si Zr Se Se Zr Si Si Zr Se Se Zr Si Si Zr Se Se Zr Si Si Zr Se Se Zr Si Si Zr Se Se Zr Si Si Zr Se Se Zr Si Si Zr Se Se Zr Si Si Zr Se Se Zr Si Si Zr Se Se Zr Si Si Zr Se", "substrate_atoms": 132, "positions_from_the_learned_potential_A": [[6.63, 5.03, 6.82], [3.43, 5.04, 6.83], [6.82, 9.82, 7.32], [3.25, 0.26, 7.32], [4.97, 6.69, 7.27], [5.09, 3.38, 7.27], [7.86, 7.98, 7.63], [2.21, 2.1, 7.64], [9.87, 3.73, 7.77], [0.2, 6.36, 7.75], [4.95, 1.27, 7.99], [5.12, 8.81, 7.98], [3.08, 7.05, 8.46], [6.98, 3.03, 8.46], [9.78, 8.18, 8.57], [0.28, 1.9, 8.58], [1.93, 5.15, 8.33], [8.12, 4.93, 8.33], [2.47, 9.9, 9.19], [7.6, 0.17, 9.19], [5.77, 6.12, 9.29], [4.3, 3.95, 9.3], [3.26, 8.15, 10.3], [6.81, 1.93, 10.29], [1.31, 2.55, 10.34], [8.75, 7.52, 10.33], [5.03, 5.04, 10.31], [8.76, 2.58, 10.59], [1.31, 7.5, 10.59], [6.82, 8.32, 10.6], [3.25, 1.75, 10.6], [6.08, 4.23, 11.26], [3.99, 5.86, 11.26], [2.44, 0.16, 11.82], [7.63, 9.91, 11.82], [1.83, 4.89, 12.2], [8.24, 5.18, 12.2], [9.92, 1.76, 12.27], [0.15, 8.31, 12.27], [3.05, 3.05, 12.43], [7.02, 7.02, 12.43], [4.9, 8.73, 12.92], [5.17, 1.34, 12.92], [9.94, 6.38, 13.0], [0.13, 3.69, 13.0], [8.08, 1.99, 13.49], [1.99, 8.08, 13.49], [4.89, 3.28, 13.65], [5.18, 6.79, 13.65], [6.86, 0.15, 13.72], [3.21, 9.92, 13.72], [7.51, 4.9, 14.14], [2.56, 5.17, 14.14], [0.95, 0.95, 14.52], [9.12, 9.12, 14.52], [8.31, 3.21, 15.33], [1.76, 6.86, 15.33], [6.38, 7.59, 15.34], [3.69, 2.48, 15.34], [0.0, 0.0, 15.48], [3.69, 7.59, 15.61], [6.38, 2.48, 15.61], [1.76, 3.21, 15.62], [8.31, 6.86, 15.62], [0.95, 9.12, 16.43], [9.12, 0.95, 16.43], [7.51, 5.17, 16.82], [2.56, 4.9, 16.82], [6.86, 9.92, 17.24], [3.21, 0.15, 17.24], [4.89, 6.79, 17.3], [5.18, 3.28, 17.3], [8.08, 8.08, 17.46], [1.99, 1.99, 17.46], [9.94, 3.69, 17.95], [0.13, 6.38, 17.95], [4.9, 1.34, 18.04], [5.17, 8.73, 18.04], [3.05, 7.02, 18.52], [7.02, 3.05, 18.52], [9.92, 8.31, 18.68], [0.15, 1.76, 18.68], [1.83, 5.18, 18.75], [8.24, 4.89, 18.75], [2.48, 9.94, 19.17], [7.59, 0.13, 19.17], [5.99, 5.99, 19.56], [4.08, 4.08, 19.56], [3.28, 8.24, 20.37], [6.79, 1.83, 20.37], [1.34, 2.56, 20.38], [8.73, 7.51, 20.38], [5.04, 5.04, 20.51], [8.73, 2.56, 20.64], [1.34, 7.51, 20.64], [6.79, 8.24, 20.66], [3.28, 1.83, 20.66], [6.05, 4.13, 21.46], [4.01, 5.94, 21.45], [2.47, 0.21, 21.93], [7.62, 9.88, 21.92], [1.99, 4.9, 22.26], [8.06, 5.14, 22.26], [9.9, 1.69, 22.27], [0.15, 8.34, 22.31], [3.19, 3.2, 22.33], [6.91, 6.88, 22.32], [4.99, 8.76, 23.01], [5.1, 1.32, 23.02], [9.61, 6.54, 23.29], [0.53, 3.43, 23.31], [8.08, 2.08, 23.4], [2.0, 7.99, 23.43], [4.89, 3.24, 23.92], [5.23, 6.85, 23.91], [6.79, 0.13, 23.86], [3.34, 9.97, 23.85], [7.53, 5.01, 24.3], [2.5, 5.12, 24.34], [0.84, 0.95, 24.85], [9.36, 8.92, 24.66], [8.17, 2.96, 25.37], [1.96, 7.01, 25.31], [6.76, 7.82, 25.0], [3.35, 2.24, 25.02], [9.88, 10.07, 25.73], [3.86, 7.67, 25.48], [6.23, 2.39, 25.44], [1.5, 3.04, 25.32], [8.55, 6.88, 25.26], [0.55, 9.25, 26.95], [8.62, 0.92, 26.18], [3.13, 6.58, 43.58], [5.65, 6.58, 42.42], [4.39, 7.84, 40.27], [4.39, 5.32, 40.27], [3.14, 6.58, 38.11], [5.65, 6.58, 37.05], [3.14, 6.58, 34.8], [5.65, 6.58, 33.73], [4.39, 7.84, 31.59], [4.39, 5.32, 31.58], [3.15, 6.6, 29.44], [5.66, 6.56, 28.27], [8.17, 6.58, 43.58], [0.62, 6.58, 42.42], [9.43, 7.84, 40.27], [9.43, 5.32, 40.27], [8.17, 6.58, 38.11], [0.62, 6.58, 37.05], [8.17, 6.58, 34.8], [0.62, 6.58, 33.73], [9.44, 7.85, 31.55], [9.43, 5.33, 31.6], [8.15, 6.58, 29.47], [0.6, 6.5, 28.33], [0.61, 4.06, 43.58], [3.13, 4.06, 42.42], [1.88, 5.32, 40.27], [1.88, 2.8, 40.27], [0.62, 4.06, 38.11], [3.14, 4.06, 37.05], [0.62, 4.06, 34.8], [3.14, 4.06, 33.73], [1.89, 5.33, 31.59], [1.89, 2.81, 31.59], [0.63, 4.09, 29.48], [3.14, 4.09, 28.26], [3.13, 1.54, 43.58], [5.65, 1.54, 42.42], [4.39, 2.8, 40.27], [4.39, 0.28, 40.27], [3.14, 1.55, 38.11], [5.65, 1.55, 37.05], [3.14, 1.55, 34.8], [5.65, 1.55, 33.73], [4.4, 2.8, 31.58], [4.39, 0.29, 31.59], [3.16, 1.55, 29.44], [5.65, 1.54, 28.31], [5.65, 4.06, 43.58], [8.17, 4.06, 42.42], [6.91, 5.32, 40.27], [6.91, 2.8, 40.27], [5.65, 4.06, 38.11], [8.17, 4.06, 37.05], [5.65, 4.06, 34.8], [8.17, 4.06, 33.73], [6.91, 5.31, 31.59], [6.92, 2.8, 31.57], [5.64, 4.05, 29.44], [8.16, 4.08, 28.35], [8.17, 1.54, 43.58], [0.62, 1.54, 42.42], [9.43, 2.8, 40.27], [9.43, 0.28, 40.27], [8.17, 1.55, 38.11], [0.62, 1.55, 37.05], [8.17, 1.55, 34.8], [0.62, 1.55, 33.73], [9.43, 2.8, 31.58], [9.44, 0.28, 31.53], [8.16, 1.51, 29.4], [0.67, 1.71, 28.33], [0.61, 9.09, 43.58], [3.13, 9.09, 42.42], [1.88, 0.29, 40.27], [1.88, 7.84, 40.27], [0.62, 9.1, 38.11], [3.14, 9.1, 37.05], [0.62, 9.1, 34.8], [3.14, 9.1, 33.73], [1.87, 0.28, 31.54], [1.87, 7.86, 31.54], [0.61, 9.14, 29.12], [3.23, 9.12, 28.26], [5.65, 9.09, 43.58], [8.17, 9.09, 42.42], [6.91, 0.29, 40.27], [6.91, 7.84, 40.27], [5.65, 9.1, 38.11], [8.17, 9.1, 37.05], [5.65, 9.1, 34.8], [8.17, 9.1, 33.73], [6.91, 0.28, 31.58], [6.91, 7.84, 31.6], [5.63, 9.09, 29.45], [8.04, 9.02, 28.32]], "relaxed_positions_A": [[6.63, 5.03, 6.82], [3.43, 5.04, 6.83], [6.82, 9.82, 7.32], [3.25, 0.26, 7.32], [4.97, 6.69, 7.27], [5.09, 3.38, 7.27], [7.86, 7.98, 7.63], [2.21, 2.1, 7.64], [9.87, 3.73, 7.77], [0.2, 6.36, 7.75], [4.95, 1.27, 7.99], [5.12, 8.81, 7.98], [3.08, 7.05, 8.46], [6.98, 3.03, 8.46], [9.78, 8.18, 8.57], [0.28, 1.9, 8.58], [1.93, 5.15, 8.33], [8.12, 4.93, 8.33], [2.47, 9.9, 9.19], [7.6, 0.17, 9.19], [5.77, 6.12, 9.29], [4.3, 3.95, 9.3], [3.26, 8.15, 10.3], [6.81, 1.93, 10.29], [1.31, 2.55, 10.34], [8.75, 7.52, 10.33], [5.03, 5.04, 10.31], [8.76, 2.58, 10.59], [1.31, 7.5, 10.59], [6.82, 8.32, 10.6], [3.25, 1.75, 10.6], [6.08, 4.23, 11.26], [3.99, 5.86, 11.26], [2.44, 0.16, 11.82], [7.63, 9.91, 11.82], [1.83, 4.89, 12.2], [8.24, 5.18, 12.2], [9.92, 1.76, 12.27], [0.15, 8.31, 12.27], [3.05, 3.05, 12.43], [7.02, 7.02, 12.43], [4.9, 8.73, 12.92], [5.17, 1.34, 12.92], [9.94, 6.38, 13.0], [0.13, 3.69, 13.0], [8.08, 1.99, 13.49], [1.99, 8.08, 13.49], [4.89, 3.28, 13.65], [5.18, 6.79, 13.65], [6.86, 0.15, 13.72], [3.21, 9.92, 13.72], [7.51, 4.9, 14.14], [2.56, 5.17, 14.14], [0.95, 0.95, 14.52], [9.12, 9.12, 14.52], [8.31, 3.21, 15.33], [1.76, 6.86, 15.33], [6.38, 7.59, 15.34], [3.69, 2.48, 15.34], [0.0, 0.0, 15.48], [3.69, 7.59, 15.61], [6.38, 2.48, 15.61], [1.76, 3.21, 15.62], [8.31, 6.86, 15.62], [0.95, 9.12, 16.43], [9.12, 0.95, 16.43], [7.51, 5.17, 16.82], [2.56, 4.9, 16.82], [6.86, 9.92, 17.24], [3.21, 0.15, 17.24], [4.89, 6.79, 17.3], [5.18, 3.28, 17.3], [8.08, 8.08, 17.46], [1.99, 1.99, 17.46], [9.94, 3.69, 17.95], [0.13, 6.38, 17.95], [4.9, 1.34, 18.04], [5.17, 8.73, 18.04], [3.05, 7.02, 18.52], [7.02, 3.05, 18.52], [9.92, 8.31, 18.68], [0.15, 1.76, 18.68], [1.83, 5.18, 18.75], [8.24, 4.89, 18.75], [2.48, 9.94, 19.17], [7.59, 0.13, 19.17], [5.99, 5.99, 19.56], [4.08, 4.08, 19.56], [3.28, 8.24, 20.37], [6.79, 1.83, 20.37], [1.34, 2.56, 20.38], [8.73, 7.51, 20.38], [5.04, 5.04, 20.51], [8.73, 2.56, 20.64], [1.34, 7.51, 20.64], [6.79, 8.24, 20.66], [3.28, 1.83, 20.66], [6.06, 4.13, 21.45], [4.01, 5.94, 21.45], [2.48, 0.2, 21.91], [7.61, 9.89, 21.9], [2.0, 4.91, 22.28], [8.06, 5.13, 22.28], [9.9, 1.71, 22.28], [0.15, 8.33, 22.32], [3.18, 3.2, 22.33], [6.92, 6.88, 22.31], [5.0, 8.76, 22.98], [5.09, 1.33, 23.0], [9.61, 6.53, 23.3], [0.53, 3.44, 23.33], [8.07, 2.11, 23.37], [2.01, 7.98, 23.41], [4.9, 3.24, 23.92], [5.22, 6.85, 23.9], [6.79, 0.14, 23.84], [3.34, 9.97, 23.83], [7.51, 5.04, 24.31], [2.51, 5.13, 24.35], [0.85, 0.95, 24.82], [9.38, 8.9, 24.62], [8.17, 2.93, 25.37], [1.98, 7.04, 25.31], [6.76, 7.84, 24.97], [3.36, 2.24, 25.0], [9.89, 10.05, 25.7], [3.87, 7.72, 25.44], [6.22, 2.36, 25.41], [1.52, 3.04, 25.32], [8.54, 6.89, 25.26], [0.53, 9.23, 26.92], [8.6, 0.89, 26.1], [3.11, 6.58, 43.62], [5.62, 6.58, 42.46], [4.37, 7.84, 40.31], [4.37, 5.32, 40.31], [3.11, 6.58, 38.15], [5.63, 6.58, 37.08], [3.11, 6.58, 34.84], [5.63, 6.58, 33.77], [4.36, 7.84, 31.61], [4.37, 5.33, 31.6], [3.13, 6.59, 29.45], [5.63, 6.55, 28.25], [8.14, 6.58, 43.62], [0.59, 6.58, 42.46], [9.4, 7.84, 40.31], [9.4, 5.32, 40.31], [8.15, 6.58, 38.15], [0.59, 6.58, 37.08], [8.15, 6.58, 34.84], [0.59, 6.58, 33.77], [9.42, 7.86, 31.57], [9.4, 5.33, 31.62], [8.11, 6.58, 29.48], [0.57, 6.49, 28.31], [0.59, 4.06, 43.62], [3.11, 4.06, 42.46], [1.85, 5.32, 40.31], [1.85, 2.8, 40.31], [0.59, 4.07, 38.15], [3.11, 4.07, 37.08], [0.59, 4.07, 34.84], [3.11, 4.07, 33.77], [1.86, 5.34, 31.61], [1.86, 2.81, 31.61], [0.61, 4.09, 29.5], [3.12, 4.09, 28.23], [3.11, 1.54, 43.62], [5.62, 1.54, 42.46], [4.37, 2.81, 40.31], [4.37, 0.29, 40.31], [3.11, 1.55, 38.15], [5.63, 1.55, 37.08], [3.11, 1.55, 34.84], [5.63, 1.55, 33.77], [4.37, 2.81, 31.6], [4.36, 0.29, 31.61], [3.14, 1.56, 29.44], [5.62, 1.54, 28.31], [5.62, 4.06, 43.62], [8.14, 4.06, 42.46], [6.89, 5.32, 40.31], [6.88, 2.8, 40.31], [5.63, 4.07, 38.15], [8.15, 4.07, 37.08], [5.63, 4.07, 34.84], [8.15, 4.07, 33.77], [6.88, 5.32, 31.61], [6.89, 2.8, 31.6], [5.62, 4.06, 29.45], [8.13, 4.08, 28.32], [8.14, 1.54, 43.62], [0.59, 1.54, 42.46], [9.4, 2.81, 40.31], [9.4, 0.29, 40.31], [8.15, 1.55, 38.15], [0.59, 1.55, 37.08], [8.15, 1.55, 34.84], [0.59, 1.55, 33.77], [9.4, 2.8, 31.6], [9.42, 0.28, 31.55], [8.13, 1.53, 29.42], [0.64, 1.7, 28.33], [0.59, 9.1, 43.62], [3.11, 9.1, 42.46], [1.85, 0.29, 40.31], [1.85, 7.84, 40.31], [0.59, 9.1, 38.15], [3.11, 9.1, 37.08], [0.59, 9.1, 34.84], [3.11, 9.1, 33.77], [1.84, 0.28, 31.56], [1.84, 7.86, 31.56], [0.58, 9.13, 29.14], [3.19, 9.12, 28.27], [5.62, 9.1, 43.62], [8.14, 9.1, 42.46], [6.89, 0.29, 40.31], [6.88, 7.84, 40.31], [5.63, 9.1, 38.15], [8.15, 9.1, 37.08], [5.63, 9.1, 34.84], [8.15, 9.1, 33.77], [6.89, 0.29, 31.6], [6.88, 7.84, 31.62], [5.61, 9.08, 29.46], [8.02, 9.03, 28.33]], "largest_force_eV_per_A": 0.068}, "notes_on_the_results": {"warnings": ["ZrSiSe has few states at its Fermi level, which its faces, strain or doping can therefore move, and it's calculated without spin–orbit coupling.", "The comparison with measurements had no search of the whole zone, and took every spin–orbit shift from r²SCAN, so it doesn't test how the edges of Bi₁₂SiO₂₀ are found here."]}, "run_times": ["structure search with the learned potential PET-MAD and D3 (228 atoms): 935 s on 16 vCPUs (AMD EPYC).", "r²SCAN+rVV10 potentials and edges of a bulk crystal in our DFT code (33 atoms): 11 s on 16 vCPUs (AMD EPYC).", "HSE06 band edges of a bulk crystal in our DFT code (33 atoms): 18 s on 60 vCPUs (AMD EPYC).", "r²SCAN+rVV10 relaxation of a slab in our DFT code, 5 runs (96 to 228 atoms): 132 to 1,279 s each on 16 vCPUs (Intel Xeon).", "r²SCAN+rVV10 single point of a slab in our DFT code, 2 runs (228 atoms): 407 to 822 s each on 60 vCPUs (AMD EPYC, Intel Xeon).", "r²SCAN+rVV10 single point of a slab in our DFT code, 3 runs (96 to 132 atoms): 227 to 274 s each on 16 vCPUs (Intel Xeon).", "HSE06 band edges of Bi₁₂SiO₂₀, at listed points and over the zone, in our DFT code (33 atoms): 38 s on 16 vCPUs (AMD EPYC).", "HSE06 band edges of Bi₁₂SiO₂₀ over the zone, without and with spin–orbit coupling, each started from r²SCAN, in our DFT code (33 atoms): 369 s on 16 vCPUs (Intel Xeon)."]}